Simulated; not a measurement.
{"series": "O at the Σ9 (221)[1-10] symmetric tilt boundary of bcc metals", "what_changes": "the host", "about": "These values are gathered from the members' own records, and the series may have further members that aren't given here. A pair of members is compared in the methods that have both. The methods disagree on it if two put it in opposite orders, each by more than any stated margin, and it's otherwise too close to tell if one is within that margin. Signs are counted likewise. A percentage is null where the mean size is within the margin. Agreement between methods doesn't show that they're right.", "quantities": [{"quantity": "segregation energy, in eV: the guest's lowest form at the boundary less its lowest in the bulk, so negative where it's bound", "methods_and_checks": ["r²SCAN relaxations, from a learned potential's search, with the other methods as single points on those structures, scaled to their own lattices. They're at 0 K, with one guest in a small periodic cell. In our tests on 14 cases in metals, twice the area moved the lowest segregation energy by 0.04 eV on average (6% of the mean size, and at most 0.20 eV), and the change in the work of separation by 0.05 eV on average (5% of the mean size, and at most 0.39 eV). Harder searches on other potentials found a form over 0.05 eV lower, in the bulk or at the boundary, in none of 40 random cases, and on the faces in 1 of 40. This sort missed its lab check, of segregation energies in metals. Differences between guests' enthalpies in one metal were off by 0.43 eV, or 139% of their measured size. The median of three of our higher-energy boundaries stood for a polycrystal. Ours is the lowest site's energy at 0 K, while a measurement is made hot, and averages over many sites."], "members": [{"member": "Mo", "r²SCAN": -2.85, "PBEsol": -2.8, "RPBE": -2.6}, {"member": "W", "r²SCAN": -3.54, "PBEsol": -3.47, "RPBE": -3.28}], "agreement": {"margin": 0.05, "all methods": {"on_each_member's_sign": {"agree": 2, "disagree": 0}, "on_each_pair's_order": {"agree": 1, "disagree": 0}}, "PBEsol against r²SCAN": {"on_each_member's_sign": {"agree": 2, "disagree": 0}, "on_each_pair's_order": {"agree": 1, "disagree": 0}, "mean_difference": 0.06, "mean_absolute_difference_as_percent_of_the_mean_size": 1.9, "mean_absolute_difference_in_changes_between_members_as_percent_of_their_mean_size": 2.9}, "RPBE against r²SCAN": {"on_each_member's_sign": {"agree": 2, "disagree": 0}, "on_each_pair's_order": {"agree": 1, "disagree": 0}, "mean_difference": 0.255, "mean_absolute_difference_as_percent_of_the_mean_size": 8.0, "mean_absolute_difference_in_changes_between_members_as_percent_of_their_mean_size": 1.4}}}, {"quantity": "change in the ideal work of separation, in eV for each guest, when the boundary is parted into two free faces, with the guest in its lowest form on or just under either face", "methods_and_checks": ["r²SCAN relaxations, from a learned potential's search, with the other methods as single points on those structures, scaled to their own lattices. They're at 0 K, with one guest in a small periodic cell. In our tests on 14 cases in metals, twice the area moved the lowest segregation energy by 0.04 eV on average (6% of the mean size, and at most 0.20 eV), and the change in the work of separation by 0.05 eV on average (5% of the mean size, and at most 0.39 eV). Harder searches on other potentials found a form over 0.05 eV lower, in the bulk or at the boundary, in none of 40 random cases, and on the faces in 1 of 40. This sort passed its lab check, of the sign of a guest's effect on cohesion in metals. Most of those measurements are loose, and the size of the change is unchecked."], "members": [{"member": "Mo", "r²SCAN": -1.13, "PBEsol": -1.13, "RPBE": -1.34}, {"member": "W", "r²SCAN": -1.79, "PBEsol": -1.6, "RPBE": -2.01}], "agreement": {"margin": 0.05, "all methods": {"on_each_member's_sign": {"agree": 2, "disagree": 0}, "on_each_pair's_order": {"agree": 1, "disagree": 0}}, "PBEsol against r²SCAN": {"on_each_member's_sign": {"agree": 2, "disagree": 0}, "on_each_pair's_order": {"agree": 1, "disagree": 0}, "mean_difference": 0.095, "mean_absolute_difference_as_percent_of_the_mean_size": 6.5, "mean_absolute_difference_in_changes_between_members_as_percent_of_their_mean_size": 28.8}, "RPBE against r²SCAN": {"on_each_member's_sign": {"agree": 2, "disagree": 0}, "on_each_pair's_order": {"agree": 1, "disagree": 0}, "mean_difference": -0.215, "mean_absolute_difference_as_percent_of_the_mean_size": 14.7, "mean_absolute_difference_in_changes_between_members_as_percent_of_their_mean_size": 1.5}}}]}